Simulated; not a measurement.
{"formula": "Ba4Re2O9(BO3)", "space_group": "Cm", "property": "Bader charges", "method": {"name": "r²SCAN, with Bader's analysis of the density", "program": "our DFT code", "known_error": "In our tests on over 100 crystals, our DFT code's and VASP's mean charges of an element differed by 0.01 e in the median, and by about 0.3 e at most, in perchlorates, where our DFT code's match a calculation with all the electrons."}, "notes": ["Sites are numbered by element in the order of the structure's list, and are given only where an element's atoms differ by 0.05 e or more.", "A Bader charge is not an oxidation state: in a salt it's usually smaller, and in an alloy it also counts how the atoms share the space.", "Our own script averages the atoms' charges, and gives any maximum of the density on a bond between two like atoms of a non-metal or metalloid to those atoms.", "The values leave out spin–orbit coupling.", "The remaining notes are on the crystal's structure and ground state.", "The magnetic orders were compared without spin–orbit coupling, which is strong on Re, and can change which is lowest.", "r²SCAN can choose the wrong magnetic order, or give one to a crystal that really has none."], "caution": "The crystal's structure or ground state is in some doubt; see the notes after the results.", "structure": {"cell": {"a": 10.413, "b": 5.721, "c": 9.966, "beta": 112.6}, "sites": [["Ba", "2a", 0, 0, 0], ["Ba", "2a", 0.1837, 0, 0.4861], ["Ba", "2a", 0.428, 0, 0.2567], ["Ba", "2a", 0.6223, 0, 0.7536], ["Re", "2a", 0.7196, 0, 0.1483], ["Re", "2a", 0.8945, 0, 0.6073], ["B", "2a", 0.3802, 0, 0.8341], ["O", "2a", 0.055, 0, 0.7608], ["O", "2a", 0.4675, 0, 0.979], ["O", "2a", 0.7058, 0, 0.5316], ["O", "2a", 0.8987, 0, 0.257], ["O", "4b", 0.1494, 0.2748, 0.2353], ["O", "4b", 0.2234, 0.2765, 0.0196], ["O", "4b", 0.3417, 0.2089, 0.7557], ["O", "4b", 0.4303, 0.2527, 0.5122]], "relaxed_in": "r²SCAN", "starting_structure": "a guess, made by putting other elements into another crystal's structure, and relaxing or resizing it with learned potentials"}, "values": {"mean_charges_e": {"Ba": 1.64, "Re": 2.85, "B": 2.39, "O": -1.22}, "charges_of_unlike_sites_e": {"Re1": 3.01, "Re2": 2.7, "O1": -1.08, "O2": -1.57, "O3": -1.14, "O4": -1.03, "O5": -1.16, "O6": -1.1, "O7": -1.56, "O8": -1.11}, "mean_basin_volumes_Å3": {"Ba": 22.4, "Re": 9.6, "B": 1.6, "O": 13.6}}, "ground_state": {"method": "r²SCAN", "program": "our DFT code", "energy_above_hull_meV_per_atom": 0, "magnetic_order": "antiferromagnetic"}, "notes_on_the_results": {"notes": ["The remaining notes are on the crystal's structure and ground state.", "Without a U, the gap in r²SCAN of a compound with moments on an open d shell can be several times too narrow."]}, "run_times": {"this_property": ["Our DFT code, r²SCAN single point with Bader charges (38 atoms, 96 k-points, spin-polarised): 4.6 min on 16 vCPUs (Intel Xeon)."]}}